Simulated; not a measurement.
{"series": "Wet etching by F⁻, with no further water molecules: Si–NHSiH₃, with OH or F on the centre", "what_changes": "the number of F groups on the centre", "about": "These values are gathered from the members' own records, and the series may have further members that aren't given here. A pair of members is compared in the methods that have both. The methods disagree on it if two put it in opposite orders, each by more than any stated margin, and it's otherwise too close to tell if one is within that margin. Signs are counted likewise. A percentage is null where the mean size is within the margin. Agreement between methods doesn't show that they're right.", "quantities": [{"quantity": "the free-energy barrier at 25 °C, in kJ/mol, as the largest rise from the separate reactants, their complex or an intermediate", "methods_and_checks": ["Each cluster is a free molecule, whose name gives the bond that breaks after a dash, or as atoms 1 and 2 of its SMILES, and one step's rate isn't a film's etch rate. The functionals' values are def2-TZVPD single points by PySCF 2.15.1, in SMD water unless another continuum is named, on B3LYP-D4's structures, which a learned potential proposed, and with B3LYP-D4's vibrations. Any CCSD(T) is Psi4 1.11's DLPNO, with MP2's correction to the basis limit and ωB97M-V's solvation. The separate reactants are the cluster alone, and the etchant with its waters, each at 1 mol/L but for water, which is pure. Every method's barrier is along the path whose top is the lowest found by ωB97M-V, though it may start from a minimum beside that path, and every method's highest free energy is on that same path, which needn't be the lowest by the other methods. These calculations missed their check against measurements. ωB97M-V's barriers are 13 kJ/mol (17%) off on average for molecules in water, and order 49 of 53 clearly different pairs rightly, but its differences are about as far off as the measured ones are large. Against films' etch rates it's 27 kJ/mol (30%) off for Si, Ge and their compounds, and 44 (54%) too low for metals' oxides. It orders only 24 of 35 clear pairs of films rightly, and wrongly makes nitride faster than silica in dilute HF, and Ge slower than Si in H₂O₂.", "The continuum alone hydrates a small ion too weakly, so with few waters the separate reactants lie too high, by tens of kJ/mol where there are none, and the levels above them are too low. The barrier can still be much higher, with so little water to carry a proton or hydrate the group that leaves."], "members": [{"member": "Si(OH)₃–NHSiH₃", "note": "Associative.", "ωB97M-V": 79.8, "PBE0-D3(BJ)": 70.7, "r²SCAN-D4": 71.0, "LC-ωPBE-D3(BJ)": 86.0, "CCSD(T)": 76.0, "ωB97M-V in C-PCM": 72.5}, {"member": "SiF₃–NHSiH₃", "note": "Associative. Its record lists a doubt.", "ωB97M-V": 220.0, "PBE0-D3(BJ)": 218.8, "r²SCAN-D4": 213.0, "LC-ωPBE-D3(BJ)": 235.0, "CCSD(T)": 210.7, "ωB97M-V in C-PCM": 216.0}], "agreement": {"margin": 4.0, "all methods": {"on_each_member's_sign": {"agree": 2, "disagree": 0}, "on_each_pair's_order": {"agree": 1, "disagree": 0}}, "PBE0-D3(BJ) against ωB97M-V": {"on_each_member's_sign": {"agree": 2, "disagree": 0}, "on_each_pair's_order": {"agree": 1, "disagree": 0}, "mean_difference": -5.15, "mean_absolute_difference_as_percent_of_the_mean_size": 3.4, "mean_absolute_difference_in_changes_between_members_as_percent_of_their_mean_size": 5.6}, "r²SCAN-D4 against ωB97M-V": {"on_each_member's_sign": {"agree": 2, "disagree": 0}, "on_each_pair's_order": {"agree": 1, "disagree": 0}, "mean_difference": -7.9, "mean_absolute_difference_as_percent_of_the_mean_size": 5.3, "mean_absolute_difference_in_changes_between_members_as_percent_of_their_mean_size": 1.3}, "LC-ωPBE-D3(BJ) against ωB97M-V": {"on_each_member's_sign": {"agree": 2, "disagree": 0}, "on_each_pair's_order": {"agree": 1, "disagree": 0}, "mean_difference": 10.6, "mean_absolute_difference_as_percent_of_the_mean_size": 7.1, "mean_absolute_difference_in_changes_between_members_as_percent_of_their_mean_size": 6.3}, "CCSD(T) against ωB97M-V": {"on_each_member's_sign": {"agree": 2, "disagree": 0}, "on_each_pair's_order": {"agree": 1, "disagree": 0}, "mean_difference": -6.55, "mean_absolute_difference_as_percent_of_the_mean_size": 4.4, "mean_absolute_difference_in_changes_between_members_as_percent_of_their_mean_size": 3.9}, "ωB97M-V in C-PCM against ωB97M-V": {"on_each_member's_sign": {"agree": 2, "disagree": 0}, "on_each_pair's_order": {"agree": 1, "disagree": 0}, "mean_difference": -5.65, "mean_absolute_difference_as_percent_of_the_mean_size": 3.8, "mean_absolute_difference_in_changes_between_members_as_percent_of_their_mean_size": 2.4}}}, {"quantity": "the path's highest free energy above the separate reactants at 25 °C, in kJ/mol", "methods_and_checks": ["Each cluster is a free molecule, whose name gives the bond that breaks after a dash, or as atoms 1 and 2 of its SMILES, and one step's rate isn't a film's etch rate. The functionals' values are def2-TZVPD single points by PySCF 2.15.1, in SMD water unless another continuum is named, on B3LYP-D4's structures, which a learned potential proposed, and with B3LYP-D4's vibrations. Any CCSD(T) is Psi4 1.11's DLPNO, with MP2's correction to the basis limit and ωB97M-V's solvation. The separate reactants are the cluster alone, and the etchant with its waters, each at 1 mol/L but for water, which is pure. Every method's barrier is along the path whose top is the lowest found by ωB97M-V, though it may start from a minimum beside that path, and every method's highest free energy is on that same path, which needn't be the lowest by the other methods. These calculations missed their check against measurements. ωB97M-V's barriers are 13 kJ/mol (17%) off on average for molecules in water, and order 49 of 53 clearly different pairs rightly, but its differences are about as far off as the measured ones are large. Against films' etch rates it's 27 kJ/mol (30%) off for Si, Ge and their compounds, and 44 (54%) too low for metals' oxides. It orders only 24 of 35 clear pairs of films rightly, and wrongly makes nitride faster than silica in dilute HF, and Ge slower than Si in H₂O₂.", "The continuum alone hydrates a small ion too weakly, so with few waters the separate reactants lie too high, by tens of kJ/mol where there are none, and the levels above them are too low. The barrier can still be much higher, with so little water to carry a proton or hydrate the group that leaves."], "members": [{"member": "Si(OH)₃–NHSiH₃", "ωB97M-V": 30.9, "PBE0-D3(BJ)": 27.6, "r²SCAN-D4": 15.8, "LC-ωPBE-D3(BJ)": 47.0, "CCSD(T)": 23.9, "ωB97M-V in C-PCM": 29.8}, {"member": "SiF₃–NHSiH₃", "ωB97M-V": 104.9, "PBE0-D3(BJ)": 107.8, "r²SCAN-D4": 91.4, "LC-ωPBE-D3(BJ)": 126.5, "CCSD(T)": 94.1, "ωB97M-V in C-PCM": 99.9}], "agreement": {"margin": 4.0, "all methods": {"on_each_member's_sign": {"agree": 2, "disagree": 0}, "on_each_pair's_order": {"agree": 1, "disagree": 0}}, "PBE0-D3(BJ) against ωB97M-V": {"on_each_member's_sign": {"agree": 2, "disagree": 0}, "on_each_pair's_order": {"agree": 1, "disagree": 0}, "mean_difference": -0.2, "mean_absolute_difference_as_percent_of_the_mean_size": 4.6, "mean_absolute_difference_in_changes_between_members_as_percent_of_their_mean_size": 8.4}, "r²SCAN-D4 against ωB97M-V": {"on_each_member's_sign": {"agree": 2, "disagree": 0}, "on_each_pair's_order": {"agree": 1, "disagree": 0}, "mean_difference": -14.3, "mean_absolute_difference_as_percent_of_the_mean_size": 21.1, "mean_absolute_difference_in_changes_between_members_as_percent_of_their_mean_size": 2.2}, "LC-ωPBE-D3(BJ) against ωB97M-V": {"on_each_member's_sign": {"agree": 2, "disagree": 0}, "on_each_pair's_order": {"agree": 1, "disagree": 0}, "mean_difference": 18.8, "mean_absolute_difference_as_percent_of_the_mean_size": 27.8, "mean_absolute_difference_in_changes_between_members_as_percent_of_their_mean_size": 7.4}, "CCSD(T) against ωB97M-V": {"on_each_member's_sign": {"agree": 2, "disagree": 0}, "on_each_pair's_order": {"agree": 1, "disagree": 0}, "mean_difference": -8.9, "mean_absolute_difference_as_percent_of_the_mean_size": 13.1, "mean_absolute_difference_in_changes_between_members_as_percent_of_their_mean_size": 5.1}, "ωB97M-V in C-PCM against ωB97M-V": {"on_each_member's_sign": {"agree": 2, "disagree": 0}, "on_each_pair's_order": {"agree": 1, "disagree": 0}, "mean_difference": -3.05, "mean_absolute_difference_as_percent_of_the_mean_size": 4.5, "mean_absolute_difference_in_changes_between_members_as_percent_of_their_mean_size": 5.3}}}]}